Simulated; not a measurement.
{"series": "Thermal ALD from Ti(N(CH3)2)2Cl2 and AlI3 and then H2", "what_changes": "the film or its face", "about": "These values are gathered from the members' own records, and the series may have further members that aren't given here. A pair of members is compared in the methods that have both. The methods disagree on it if two put it in opposite orders, each by more than any stated margin, and it's otherwise too close to tell if one is within that margin. Signs are counted likewise. A percentage is null where the mean size is within the margin. Agreement between methods doesn't show that they're right.", "quantities": [{"quantity": "the lowest temperature at which the precursor by itself goes on depositing its metal, or a carbide, nitride, oxide or phosphide of it, in K", "methods_and_checks": ["Our own mean-field simulations of thermal ALD on one face of the film, every 25 °C from 50 to 650 °C, with rate constants from plane-wave DFT: rev-vdW-DF2's structures and vibrations, and each functional's single points. Doses are 10 Pa of the precursor for 2 s and 100 Pa of each co-reactant for 10 s. optB88-vdW is close kin to rev-vdW-DF2, and RPBE has no dispersion, which can give a molecule a false barrier to landing. The model has only the film's own surface and buries free carbon only where a quantity says so, so it can miss the decomposition that ends a real window. It assumes that by-products never return, so that an uphill cycle can run, that a dose of Si or B limits itself, and that just one layer of a compound film can react in a cycle, and mixes freely. It also assumes that H and a co-reactant's own species don't crowd the precursor's, though in DFT's layers they do. Many windows rest on that, so a note gives rev-vdW-DF2's value with shared crowding where it differs. Each cycle has its own list of steps, whose choice can change a carbon-bearing precursor's growth hundreds of times, and decide whether there is any. A full layer can jam, since a step's products need their whole size in it, which can give a false lack of growth. Growth can be very sensitive to those sizes: making one residue 7% smaller cut one cycle's a hundredfold, and giving fragments that differ only in H their own sizes, in place of one, moved some onsets by over 200 K, in several functionals alike. Growth counts as the film's where it's near its composition, the precursor doesn't go on depositing with its residues, and no one foreign solid stays favoured, with over one atom a nm² of its foreign elements on the face, through all the doses (in unlimited growth, the precursor's) of the last cycle, or of most of the last ones where they swing. One usually is after some dose, so a real film may be impure. Growth doesn't count as self-limited where a longer dose of the precursor, or of a co-reactant with Al or Zn, was found to raise the deposit steeply, to several layers. All four functionals put every checked deposition from a halide, a carbonyl or RuO4 too far uphill, by about half of its enthalpy's mean size, so a lack of growth, or etching, may be false even where they agree. This model missed our pass mark against published processes (70% of each outcome right, and temperatures within 50 K, better than guessing their median and 75% in order). So did an earlier version, whose cases guided its changes. It ran at its own doses, on flat faces, and is fitted to no case, but wasn't built blind to any. Growth counted, self-limited or not, at any temperature that the paper tried, unless one foreign solid stayed favoured. The figures are rev-vdW-DF2's. Its new cases are too few for a pass. Of 6 processes that grew the metal, it grew it in 3, but all of those are just old cases with one more dose. In 6 that grew an oxide or a nitride, it grew no metal, but nothing else either. For 7 precursors, its temperatures of decomposition were a mean 219 K from the published ones (42% of the absolute temperature; +162 K with its sign), or 120 K (23%; +40 K) if their carbon can become graphite, against 85 K for guessing their median. Many of the published ones are only upper bounds, and one is disputed. On the old cases, which are no test of the changes, it grew the metal in 19 of the 24 that did (RPBE in 4, and rev-vdW-DF2 in 2 if every adsorbate crowds every other), and wrongly in 3 of the 11 that didn't. It was off by 78 K (16%; +58 K) in 18 lowest reported temperatures of growth, against 47 K for guessing, and by 267 K (50%; +255 K) in 8 of decomposition, or 126 K (24%; +37 K) with graphite, against 86 K. Temperatures outside 50 to 650 °C count as those ends, and without graphite 9 of the 15 precursors didn't decompose below 650 °C. Most of the processes that grew the metal burn the ligands of Ru, Rh or Ir, and none confirms the model's growth from a chloride, or of a silicide or an aluminide. The model also missed our pass mark on published processes for Co, Cu, Ni, Pt, W and four nitrides, with no silicide or aluminide among them. They were listed beforehand, but the model was then changed after runs on closely related cycles, and a few weren't calculated. In rev-vdW-DF2 it grew the metal in 13 of 15 that did (7 if every adsorbate crowds every other, and 4 in RPBE), though two of those were only a Cu precursor's own decomposition. The count stayed at 13 until more of nitrogen's steps were added, which made it 14, but that came after these results had been seen, so the gain is no test. It grew the metal in just 2 of 12 more that had been set aside as poorer tests. It grew a conducting nitride in 2 of 10 that did, and only from 450 °C. Of 28 that gave an oxide, another nitride or nothing, it wrongly grew the conductor in 11 (4 with that crowding), and nothing in 14. With O₂ or O₃ as the only co-reactant, all 12 processes of Co, Cu, Ni and W really gave oxides, but it gave the metal in 7. It was off by a mean 122 K (23% of the absolute temperature; +89 K with its sign) in 11 lowest reported temperatures of growth, most of all on the nitrides, against 79 K for guessing their median. In 11 temperatures of decomposition, many only bounds and none on Cu or Ni, it was off by 264 K (51%; +264 K), or 135 K (26%; +84 K) with graphite, against 66 K. Those figures count as 650 °C the 2 that didn't grow below that, and the 7 that didn't decompose (1 with graphite)."], "members": [{"member": "Al₃Ti(110)", "note": "No temperature can be given in RPBE. Any metal from the precursor by itself grows at this compound face's rates, though it would soon cover the face, so such growth may be false. The precursor's carbon has no sink in the model's main runs, so any that stays shuts the face, and limits the growth by assumption. A lack of deposition by the precursor alone, or a window's upper end, is therefore no sign that it's stable. In the other limit, if its carbon can also become graphite with no barrier, which may be too easy, the precursor alone first goes on depositing at 300 °C in rev-vdW-DF2. Only bare C atoms and chains become graphite, so any other fragments can jam the face, and delay that by over 100 K. Near or below the simulated amounts of C* and N*, DFT's layers rebuild the face or react, so their saturation is unsure, and a real face may go on reacting.", "rev-vdW-DF2": 598.0, "r²SCAN+rVV10": 623.0, "optB88-vdW": 598.0}, {"member": "γ-TiAl(110)", "note": "No temperature can be given in r²SCAN+rVV10 and RPBE. With shared crowding, 648 K. Any metal from the precursor by itself grows at this compound face's rates, though it would soon cover the face, so such growth may be false. The precursor's carbon has no sink in the model's main runs, so any that stays shuts the face, and limits the growth by assumption. A lack of deposition by the precursor alone, or a window's upper end, is therefore no sign that it's stable. In the other limit, if its carbon can also become graphite with no barrier, which may be too easy, the precursor alone first goes on depositing at 400 °C in rev-vdW-DF2. Only bare C atoms and chains become graphite, so any other fragments can jam the face, and delay that by over 100 K. Near or below the simulated amounts of C*, DFT's layers rebuild the face or react, so their saturation is unsure, and a real face may go on reacting.", "rev-vdW-DF2": 873.0, "optB88-vdW": 773.0}], "agreement": {"margin": 25.0, "all methods": {"on_each_member's_sign": {"agree": 2, "disagree": 0}, "on_each_pair's_order": {"agree": 1, "disagree": 0}}, "optB88-vdW against rev-vdW-DF2": {"on_each_member's_sign": {"agree": 2, "disagree": 0}, "on_each_pair's_order": {"agree": 1, "disagree": 0}, "mean_difference": -50.0, "mean_absolute_difference_as_percent_of_the_mean_size": 6.8, "mean_absolute_difference_in_changes_between_members_as_percent_of_their_mean_size": 36.4}}}, {"quantity": "the lowest temperature at which one dose of the precursor by itself leaves a C atom a nm² in broken ligands, in K", "methods_and_checks": ["Our own mean-field simulations of thermal ALD on one face of the film, every 25 °C from 50 to 650 °C, with rate constants from plane-wave DFT: rev-vdW-DF2's structures and vibrations, and each functional's single points. Doses are 10 Pa of the precursor for 2 s and 100 Pa of each co-reactant for 10 s. optB88-vdW is close kin to rev-vdW-DF2, and RPBE has no dispersion, which can give a molecule a false barrier to landing. The model has only the film's own surface and buries free carbon only where a quantity says so, so it can miss the decomposition that ends a real window. It assumes that by-products never return, so that an uphill cycle can run, that a dose of Si or B limits itself, and that just one layer of a compound film can react in a cycle, and mixes freely. It also assumes that H and a co-reactant's own species don't crowd the precursor's, though in DFT's layers they do. Many windows rest on that, so a note gives rev-vdW-DF2's value with shared crowding where it differs. Each cycle has its own list of steps, whose choice can change a carbon-bearing precursor's growth hundreds of times, and decide whether there is any. A full layer can jam, since a step's products need their whole size in it, which can give a false lack of growth. Growth can be very sensitive to those sizes: making one residue 7% smaller cut one cycle's a hundredfold, and giving fragments that differ only in H their own sizes, in place of one, moved some onsets by over 200 K, in several functionals alike. Growth counts as the film's where it's near its composition, the precursor doesn't go on depositing with its residues, and no one foreign solid stays favoured, with over one atom a nm² of its foreign elements on the face, through all the doses (in unlimited growth, the precursor's) of the last cycle, or of most of the last ones where they swing. One usually is after some dose, so a real film may be impure. Growth doesn't count as self-limited where a longer dose of the precursor, or of a co-reactant with Al or Zn, was found to raise the deposit steeply, to several layers. All four functionals put every checked deposition from a halide, a carbonyl or RuO4 too far uphill, by about half of its enthalpy's mean size, so a lack of growth, or etching, may be false even where they agree. This model missed our pass mark against published processes (70% of each outcome right, and temperatures within 50 K, better than guessing their median and 75% in order). So did an earlier version, whose cases guided its changes. It ran at its own doses, on flat faces, and is fitted to no case, but wasn't built blind to any. Growth counted, self-limited or not, at any temperature that the paper tried, unless one foreign solid stayed favoured. The figures are rev-vdW-DF2's. Its new cases are too few for a pass. Of 6 processes that grew the metal, it grew it in 3, but all of those are just old cases with one more dose. In 6 that grew an oxide or a nitride, it grew no metal, but nothing else either. For 7 precursors, its temperatures of decomposition were a mean 219 K from the published ones (42% of the absolute temperature; +162 K with its sign), or 120 K (23%; +40 K) if their carbon can become graphite, against 85 K for guessing their median. Many of the published ones are only upper bounds, and one is disputed. On the old cases, which are no test of the changes, it grew the metal in 19 of the 24 that did (RPBE in 4, and rev-vdW-DF2 in 2 if every adsorbate crowds every other), and wrongly in 3 of the 11 that didn't. It was off by 78 K (16%; +58 K) in 18 lowest reported temperatures of growth, against 47 K for guessing, and by 267 K (50%; +255 K) in 8 of decomposition, or 126 K (24%; +37 K) with graphite, against 86 K. Temperatures outside 50 to 650 °C count as those ends, and without graphite 9 of the 15 precursors didn't decompose below 650 °C. Most of the processes that grew the metal burn the ligands of Ru, Rh or Ir, and none confirms the model's growth from a chloride, or of a silicide or an aluminide. The model also missed our pass mark on published processes for Co, Cu, Ni, Pt, W and four nitrides, with no silicide or aluminide among them. They were listed beforehand, but the model was then changed after runs on closely related cycles, and a few weren't calculated. In rev-vdW-DF2 it grew the metal in 13 of 15 that did (7 if every adsorbate crowds every other, and 4 in RPBE), though two of those were only a Cu precursor's own decomposition. The count stayed at 13 until more of nitrogen's steps were added, which made it 14, but that came after these results had been seen, so the gain is no test. It grew the metal in just 2 of 12 more that had been set aside as poorer tests. It grew a conducting nitride in 2 of 10 that did, and only from 450 °C. Of 28 that gave an oxide, another nitride or nothing, it wrongly grew the conductor in 11 (4 with that crowding), and nothing in 14. With O₂ or O₃ as the only co-reactant, all 12 processes of Co, Cu, Ni and W really gave oxides, but it gave the metal in 7. It was off by a mean 122 K (23% of the absolute temperature; +89 K with its sign) in 11 lowest reported temperatures of growth, most of all on the nitrides, against 79 K for guessing their median. In 11 temperatures of decomposition, many only bounds and none on Cu or Ni, it was off by 264 K (51%; +264 K), or 135 K (26%; +84 K) with graphite, against 66 K. Those figures count as 650 °C the 2 that didn't grow below that, and the 7 that didn't decompose (1 with graphite)."], "members": [{"member": "Al₃Ti(110)", "note": "None up to 923 K in RPBE. Perhaps lower in rev-vdW-DF2, r²SCAN+rVV10 and optB88-vdW. With shared crowding, 398 K. Any metal from the precursor by itself grows at this compound face's rates, though it would soon cover the face, so such growth may be false. The precursor's carbon has no sink in the model's main runs, so any that stays shuts the face, and limits the growth by assumption. A lack of deposition by the precursor alone, or a window's upper end, is therefore no sign that it's stable. In the other limit, if its carbon can also become graphite with no barrier, which may be too easy, the precursor alone first goes on depositing at 300 °C in rev-vdW-DF2. Only bare C atoms and chains become graphite, so any other fragments can jam the face, and delay that by over 100 K. Near or below the simulated amounts of C* and N*, DFT's layers rebuild the face or react, so their saturation is unsure, and a real face may go on reacting.", "rev-vdW-DF2": 323.0, "r²SCAN+rVV10": 323.0, "optB88-vdW": 323.0}, {"member": "γ-TiAl(110)", "note": "None up to 923 K in RPBE. Perhaps lower in rev-vdW-DF2, r²SCAN+rVV10 and optB88-vdW. Any metal from the precursor by itself grows at this compound face's rates, though it would soon cover the face, so such growth may be false. The precursor's carbon has no sink in the model's main runs, so any that stays shuts the face, and limits the growth by assumption. A lack of deposition by the precursor alone, or a window's upper end, is therefore no sign that it's stable. In the other limit, if its carbon can also become graphite with no barrier, which may be too easy, the precursor alone first goes on depositing at 400 °C in rev-vdW-DF2. Only bare C atoms and chains become graphite, so any other fragments can jam the face, and delay that by over 100 K. Near or below the simulated amounts of C*, DFT's layers rebuild the face or react, so their saturation is unsure, and a real face may go on reacting.", "rev-vdW-DF2": 323.0, "r²SCAN+rVV10": 323.0, "optB88-vdW": 323.0}], "agreement": {"margin": 25.0, "all methods": {"on_each_member's_sign": {"agree": 2, "disagree": 0}, "on_each_pair's_order": {"agree": 0, "disagree": 0, "too_close_to_tell": 1}}, "r²SCAN+rVV10 against rev-vdW-DF2": {"on_each_member's_sign": {"agree": 2, "disagree": 0}, "on_each_pair's_order": {"agree": 0, "disagree": 0, "too_close_to_tell": 1}, "mean_difference": 0.0, "mean_absolute_difference_as_percent_of_the_mean_size": 0.0, "mean_absolute_difference_in_changes_between_members_as_percent_of_their_mean_size": null}, "optB88-vdW against rev-vdW-DF2": {"on_each_member's_sign": {"agree": 2, "disagree": 0}, "on_each_pair's_order": {"agree": 0, "disagree": 0, "too_close_to_tell": 1}, "mean_difference": 0.0, "mean_absolute_difference_as_percent_of_the_mean_size": 0.0, "mean_absolute_difference_in_changes_between_members_as_percent_of_their_mean_size": null}}}, {"quantity": "the lowest temperature at which the precursor by itself goes on depositing if its carbon can also become graphite with no barrier, in K", "methods_and_checks": ["Our own mean-field simulations of thermal ALD on one face of the film, every 25 °C from 50 to 650 °C, with rate constants from plane-wave DFT: rev-vdW-DF2's structures and vibrations, and each functional's single points. Doses are 10 Pa of the precursor for 2 s and 100 Pa of each co-reactant for 10 s. optB88-vdW is close kin to rev-vdW-DF2, and RPBE has no dispersion, which can give a molecule a false barrier to landing. The model has only the film's own surface and buries free carbon only where a quantity says so, so it can miss the decomposition that ends a real window. It assumes that by-products never return, so that an uphill cycle can run, that a dose of Si or B limits itself, and that just one layer of a compound film can react in a cycle, and mixes freely. It also assumes that H and a co-reactant's own species don't crowd the precursor's, though in DFT's layers they do. Many windows rest on that, so a note gives rev-vdW-DF2's value with shared crowding where it differs. Each cycle has its own list of steps, whose choice can change a carbon-bearing precursor's growth hundreds of times, and decide whether there is any. A full layer can jam, since a step's products need their whole size in it, which can give a false lack of growth. Growth can be very sensitive to those sizes: making one residue 7% smaller cut one cycle's a hundredfold, and giving fragments that differ only in H their own sizes, in place of one, moved some onsets by over 200 K, in several functionals alike. Growth counts as the film's where it's near its composition, the precursor doesn't go on depositing with its residues, and no one foreign solid stays favoured, with over one atom a nm² of its foreign elements on the face, through all the doses (in unlimited growth, the precursor's) of the last cycle, or of most of the last ones where they swing. One usually is after some dose, so a real film may be impure. Growth doesn't count as self-limited where a longer dose of the precursor, or of a co-reactant with Al or Zn, was found to raise the deposit steeply, to several layers. All four functionals put every checked deposition from a halide, a carbonyl or RuO4 too far uphill, by about half of its enthalpy's mean size, so a lack of growth, or etching, may be false even where they agree. This model missed our pass mark against published processes (70% of each outcome right, and temperatures within 50 K, better than guessing their median and 75% in order). So did an earlier version, whose cases guided its changes. It ran at its own doses, on flat faces, and is fitted to no case, but wasn't built blind to any. Growth counted, self-limited or not, at any temperature that the paper tried, unless one foreign solid stayed favoured. The figures are rev-vdW-DF2's. Its new cases are too few for a pass. Of 6 processes that grew the metal, it grew it in 3, but all of those are just old cases with one more dose. In 6 that grew an oxide or a nitride, it grew no metal, but nothing else either. For 7 precursors, its temperatures of decomposition were a mean 219 K from the published ones (42% of the absolute temperature; +162 K with its sign), or 120 K (23%; +40 K) if their carbon can become graphite, against 85 K for guessing their median. Many of the published ones are only upper bounds, and one is disputed. On the old cases, which are no test of the changes, it grew the metal in 19 of the 24 that did (RPBE in 4, and rev-vdW-DF2 in 2 if every adsorbate crowds every other), and wrongly in 3 of the 11 that didn't. It was off by 78 K (16%; +58 K) in 18 lowest reported temperatures of growth, against 47 K for guessing, and by 267 K (50%; +255 K) in 8 of decomposition, or 126 K (24%; +37 K) with graphite, against 86 K. Temperatures outside 50 to 650 °C count as those ends, and without graphite 9 of the 15 precursors didn't decompose below 650 °C. Most of the processes that grew the metal burn the ligands of Ru, Rh or Ir, and none confirms the model's growth from a chloride, or of a silicide or an aluminide. The model also missed our pass mark on published processes for Co, Cu, Ni, Pt, W and four nitrides, with no silicide or aluminide among them. They were listed beforehand, but the model was then changed after runs on closely related cycles, and a few weren't calculated. In rev-vdW-DF2 it grew the metal in 13 of 15 that did (7 if every adsorbate crowds every other, and 4 in RPBE), though two of those were only a Cu precursor's own decomposition. The count stayed at 13 until more of nitrogen's steps were added, which made it 14, but that came after these results had been seen, so the gain is no test. It grew the metal in just 2 of 12 more that had been set aside as poorer tests. It grew a conducting nitride in 2 of 10 that did, and only from 450 °C. Of 28 that gave an oxide, another nitride or nothing, it wrongly grew the conductor in 11 (4 with that crowding), and nothing in 14. With O₂ or O₃ as the only co-reactant, all 12 processes of Co, Cu, Ni and W really gave oxides, but it gave the metal in 7. It was off by a mean 122 K (23% of the absolute temperature; +89 K with its sign) in 11 lowest reported temperatures of growth, most of all on the nitrides, against 79 K for guessing their median. In 11 temperatures of decomposition, many only bounds and none on Cu or Ni, it was off by 264 K (51%; +264 K), or 135 K (26%; +84 K) with graphite, against 66 K. Those figures count as 650 °C the 2 that didn't grow below that, and the 7 that didn't decompose (1 with graphite)."], "members": [{"member": "Al₃Ti(110)", "note": "No temperature can be given in RPBE. Any metal from the precursor by itself grows at this compound face's rates, though it would soon cover the face, so such growth may be false. The precursor's carbon has no sink in the model's main runs, so any that stays shuts the face, and limits the growth by assumption. A lack of deposition by the precursor alone, or a window's upper end, is therefore no sign that it's stable. In the other limit, if its carbon can also become graphite with no barrier, which may be too easy, the precursor alone first goes on depositing at 300 °C in rev-vdW-DF2. Only bare C atoms and chains become graphite, so any other fragments can jam the face, and delay that by over 100 K. Near or below the simulated amounts of C* and N*, DFT's layers rebuild the face or react, so their saturation is unsure, and a real face may go on reacting.", "rev-vdW-DF2": 573.0, "r²SCAN+rVV10": 598.0, "optB88-vdW": 573.0}, {"member": "γ-TiAl(110)", "note": "No temperature can be given in RPBE. With shared crowding, 623 K. Any metal from the precursor by itself grows at this compound face's rates, though it would soon cover the face, so such growth may be false. The precursor's carbon has no sink in the model's main runs, so any that stays shuts the face, and limits the growth by assumption. A lack of deposition by the precursor alone, or a window's upper end, is therefore no sign that it's stable. In the other limit, if its carbon can also become graphite with no barrier, which may be too easy, the precursor alone first goes on depositing at 400 °C in rev-vdW-DF2. Only bare C atoms and chains become graphite, so any other fragments can jam the face, and delay that by over 100 K. Near or below the simulated amounts of C*, DFT's layers rebuild the face or react, so their saturation is unsure, and a real face may go on reacting.", "rev-vdW-DF2": 673.0, "r²SCAN+rVV10": 798.0, "optB88-vdW": 648.0}], "agreement": {"margin": 25.0, "all methods": {"on_each_member's_sign": {"agree": 2, "disagree": 0}, "on_each_pair's_order": {"agree": 1, "disagree": 0}}, "r²SCAN+rVV10 against rev-vdW-DF2": {"on_each_member's_sign": {"agree": 2, "disagree": 0}, "on_each_pair's_order": {"agree": 1, "disagree": 0}, "mean_difference": 75.0, "mean_absolute_difference_as_percent_of_the_mean_size": 12.0, "mean_absolute_difference_in_changes_between_members_as_percent_of_their_mean_size": 100.0}, "optB88-vdW against rev-vdW-DF2": {"on_each_member's_sign": {"agree": 2, "disagree": 0}, "on_each_pair's_order": {"agree": 1, "disagree": 0}, "mean_difference": -12.5, "mean_absolute_difference_as_percent_of_the_mean_size": 2.0, "mean_absolute_difference_in_changes_between_members_as_percent_of_their_mean_size": 25.0}}}, {"quantity": "the width of the film's window of self-limited growth up to 400 °C, in K (25 for each temperature in it)", "methods_and_checks": ["Our own mean-field simulations of thermal ALD on one face of the film, every 25 °C from 50 to 650 °C, with rate constants from plane-wave DFT: rev-vdW-DF2's structures and vibrations, and each functional's single points. Doses are 10 Pa of the precursor for 2 s and 100 Pa of each co-reactant for 10 s. optB88-vdW is close kin to rev-vdW-DF2, and RPBE has no dispersion, which can give a molecule a false barrier to landing. The model has only the film's own surface and buries free carbon only where a quantity says so, so it can miss the decomposition that ends a real window. It assumes that by-products never return, so that an uphill cycle can run, that a dose of Si or B limits itself, and that just one layer of a compound film can react in a cycle, and mixes freely. It also assumes that H and a co-reactant's own species don't crowd the precursor's, though in DFT's layers they do. Many windows rest on that, so a note gives rev-vdW-DF2's value with shared crowding where it differs. Each cycle has its own list of steps, whose choice can change a carbon-bearing precursor's growth hundreds of times, and decide whether there is any. A full layer can jam, since a step's products need their whole size in it, which can give a false lack of growth. Growth can be very sensitive to those sizes: making one residue 7% smaller cut one cycle's a hundredfold, and giving fragments that differ only in H their own sizes, in place of one, moved some onsets by over 200 K, in several functionals alike. Growth counts as the film's where it's near its composition, the precursor doesn't go on depositing with its residues, and no one foreign solid stays favoured, with over one atom a nm² of its foreign elements on the face, through all the doses (in unlimited growth, the precursor's) of the last cycle, or of most of the last ones where they swing. One usually is after some dose, so a real film may be impure. Growth doesn't count as self-limited where a longer dose of the precursor, or of a co-reactant with Al or Zn, was found to raise the deposit steeply, to several layers. All four functionals put every checked deposition from a halide, a carbonyl or RuO4 too far uphill, by about half of its enthalpy's mean size, so a lack of growth, or etching, may be false even where they agree. This model missed our pass mark against published processes (70% of each outcome right, and temperatures within 50 K, better than guessing their median and 75% in order). So did an earlier version, whose cases guided its changes. It ran at its own doses, on flat faces, and is fitted to no case, but wasn't built blind to any. Growth counted, self-limited or not, at any temperature that the paper tried, unless one foreign solid stayed favoured. The figures are rev-vdW-DF2's. Its new cases are too few for a pass. Of 6 processes that grew the metal, it grew it in 3, but all of those are just old cases with one more dose. In 6 that grew an oxide or a nitride, it grew no metal, but nothing else either. For 7 precursors, its temperatures of decomposition were a mean 219 K from the published ones (42% of the absolute temperature; +162 K with its sign), or 120 K (23%; +40 K) if their carbon can become graphite, against 85 K for guessing their median. Many of the published ones are only upper bounds, and one is disputed. On the old cases, which are no test of the changes, it grew the metal in 19 of the 24 that did (RPBE in 4, and rev-vdW-DF2 in 2 if every adsorbate crowds every other), and wrongly in 3 of the 11 that didn't. It was off by 78 K (16%; +58 K) in 18 lowest reported temperatures of growth, against 47 K for guessing, and by 267 K (50%; +255 K) in 8 of decomposition, or 126 K (24%; +37 K) with graphite, against 86 K. Temperatures outside 50 to 650 °C count as those ends, and without graphite 9 of the 15 precursors didn't decompose below 650 °C. Most of the processes that grew the metal burn the ligands of Ru, Rh or Ir, and none confirms the model's growth from a chloride, or of a silicide or an aluminide. The model also missed our pass mark on published processes for Co, Cu, Ni, Pt, W and four nitrides, with no silicide or aluminide among them. They were listed beforehand, but the model was then changed after runs on closely related cycles, and a few weren't calculated. In rev-vdW-DF2 it grew the metal in 13 of 15 that did (7 if every adsorbate crowds every other, and 4 in RPBE), though two of those were only a Cu precursor's own decomposition. The count stayed at 13 until more of nitrogen's steps were added, which made it 14, but that came after these results had been seen, so the gain is no test. It grew the metal in just 2 of 12 more that had been set aside as poorer tests. It grew a conducting nitride in 2 of 10 that did, and only from 450 °C. Of 28 that gave an oxide, another nitride or nothing, it wrongly grew the conductor in 11 (4 with that crowding), and nothing in 14. With O₂ or O₃ as the only co-reactant, all 12 processes of Co, Cu, Ni and W really gave oxides, but it gave the metal in 7. It was off by a mean 122 K (23% of the absolute temperature; +89 K with its sign) in 11 lowest reported temperatures of growth, most of all on the nitrides, against 79 K for guessing their median. In 11 temperatures of decomposition, many only bounds and none on Cu or Ni, it was off by 264 K (51%; +264 K), or 135 K (26%; +84 K) with graphite, against 66 K. Those figures count as 650 °C the 2 that didn't grow below that, and the 7 that didn't decompose (1 with graphite)."], "members": [{"member": "Al₃Ti(110)", "note": "Any metal from the precursor by itself grows at this compound face's rates, though it would soon cover the face, so such growth may be false. The precursor's carbon has no sink in the model's main runs, so any that stays shuts the face, and limits the growth by assumption. A lack of deposition by the precursor alone, or a window's upper end, is therefore no sign that it's stable. In the other limit, if its carbon can also become graphite with no barrier, which may be too easy, the precursor alone first goes on depositing at 300 °C in rev-vdW-DF2. Only bare C atoms and chains become graphite, so any other fragments can jam the face, and delay that by over 100 K. In rev-vdW-DF2 at 350 to 400 °C a dose converts or removes nearly all of the main solid in the one layer within reach, so with a deeper reach it might go on. Near or below the simulated amounts of C* and N*, DFT's layers rebuild the face or react, so their saturation is unsure, and a real face may go on reacting.", "rev-vdW-DF2": 0.0, "r²SCAN+rVV10": 0.0, "optB88-vdW": 0.0, "RPBE": 0.0}, {"member": "γ-TiAl(110)", "note": "Any metal from the precursor by itself grows at this compound face's rates, though it would soon cover the face, so such growth may be false. The precursor's carbon has no sink in the model's main runs, so any that stays shuts the face, and limits the growth by assumption. A lack of deposition by the precursor alone, or a window's upper end, is therefore no sign that it's stable. In the other limit, if its carbon can also become graphite with no barrier, which may be too easy, the precursor alone first goes on depositing at 400 °C in rev-vdW-DF2. Only bare C atoms and chains become graphite, so any other fragments can jam the face, and delay that by over 100 K. In rev-vdW-DF2 at 350 to 400 °C a dose converts or removes nearly all of the main solid in the one layer within reach, so with a deeper reach it might go on. Near or below the simulated amounts of C* and I*, DFT's layers rebuild the face or react, so their saturation is unsure, and a real face may go on reacting.", "rev-vdW-DF2": 0.0, "r²SCAN+rVV10": 0.0, "optB88-vdW": 0.0, "RPBE": 0.0}], "agreement": {"margin": 25.0, "all methods but RPBE": {"on_each_member's_sign": {"agree": 0, "disagree": 0, "too_close_to_tell": 2}, "on_each_pair's_order": {"agree": 0, "disagree": 0, "too_close_to_tell": 1}}, "all methods": {"on_each_member's_sign": {"agree": 0, "disagree": 0, "too_close_to_tell": 2}, "on_each_pair's_order": {"agree": 0, "disagree": 0, "too_close_to_tell": 1}}, "r²SCAN+rVV10 against rev-vdW-DF2": {"on_each_member's_sign": {"agree": 0, "disagree": 0, "too_close_to_tell": 2}, "on_each_pair's_order": {"agree": 0, "disagree": 0, "too_close_to_tell": 1}, "mean_difference": 0.0, "mean_absolute_difference_as_percent_of_the_mean_size": null, "mean_absolute_difference_in_changes_between_members_as_percent_of_their_mean_size": null}, "optB88-vdW against rev-vdW-DF2": {"on_each_member's_sign": {"agree": 0, "disagree": 0, "too_close_to_tell": 2}, "on_each_pair's_order": {"agree": 0, "disagree": 0, "too_close_to_tell": 1}, "mean_difference": 0.0, "mean_absolute_difference_as_percent_of_the_mean_size": null, "mean_absolute_difference_in_changes_between_members_as_percent_of_their_mean_size": null}, "RPBE against rev-vdW-DF2": {"on_each_member's_sign": {"agree": 0, "disagree": 0, "too_close_to_tell": 2}, "on_each_pair's_order": {"agree": 0, "disagree": 0, "too_close_to_tell": 1}, "mean_difference": 0.0, "mean_absolute_difference_as_percent_of_the_mean_size": null, "mean_absolute_difference_in_changes_between_members_as_percent_of_their_mean_size": null}}}]}